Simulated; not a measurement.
{"formula": "Ni3Pt3Sn2", "space_group": "Pmmm", "property": "magnetic ground state among collinear orders", "method": {"name": "r²SCAN", "program": "dft", "known_error": "On metals of V to Ni other than oxides and halides in our tests, it told rightly whether a magnet has a net moment or is an antiferromagnet in 82 of 96, made strong magnets' net moments 14% too large on average, and gave moments to 13 of 22 that have no magnetic order. Its competing phases and elements may have used any of our builds. Put on one zero, their energies agreed within 0.13 meV per atom in nine of ten, but about one magnetic run in fifty ended in another state."}, "notes": ["The moments are spins alone, and a site's is that within a sphere whose radius is about 0.4 of its atom's shortest bond.", "A label such as Ni1 counts that element's sites, in the structure's order.", "The values with spin–orbit coupling rest on a further run, with no atom moved and the spins started along c. All the others leave it out.", "Plain r²SCAN's moments in the antiferromagnetic metals that we tested were about right where the measured ones are large, but 1 to 2 μB too high where those are about 2 μB or less. Plain r²SCAN also gives moments, small or large, to many metals that have no magnetic order."], "caution": "Some of these results are doubtful; see the notes after them.", "structure": {"cell": {"a": 3.846, "b": 3.915, "c": 7.74}, "sites": [["Ni", "1a", 0, 0, 0], ["Ni", "2r", 0, 0.5, 0.2449], ["Pt", "1c", 0, 0, 0.5], ["Pt", "1f", 0.5, 0.5, 0], ["Pt", "1h", 0.5, 0.5, 0.5], ["Sn", "2s", 0.5, 0, 0.2423]], "relaxed_in": "r²SCAN", "starting_structure": "a guess, made by putting other elements into another crystal's structure, and relaxing or resizing it with learned potentials"}, "values": {"magnetic_order": "antiferromagnetic", "kind_of_order_is_decided_in_this_method": false, "net_moment_μB_per_formula_unit": 0.0, "site_moments_μB": {"Ni1": [0.09, -0.09], "Ni2": [0.35, -0.35]}, "with_spin_orbit": {"sizes_of_spin_moments_μB": {"Ni": {"from": 0.07, "to": 0.34}}}, "without_it_on_the_same_k_points": {"sizes_of_spin_moments_μB": {"Ni": {"from": 0.15, "to": 0.35}}}, "list_of_orders": [{"order": "the ground state's order (spins opposed in all of the Ni2–Ni2 pairs at 3.79 Å)", "energy_meV_per_magnetic_atom": -1.3}, {"order": "no moments", "energy_meV_per_magnetic_atom": 0}]}, "ground_state": {"method": "r²SCAN", "program": "dft", "energy_above_hull_meV_per_atom": 53}, "notes_on_the_results": {"notes": ["By their coarse meshes of k-points, the list's energies can be several meV off.", "The magnetic order is undecided, since the lowest states are too close to rank with confidence. The values are for one of them. Spins are opposed in all of the Ni2–Ni2 pairs at 3.79 Å and in all at 3.85 Å. The spins form alternating (112) layers, 2.2 Å apart. Only some starts reach its moments, and DFT often gives such a metal moments that the real one lacks, so this one's may not be real.", "This is the lowest state found from 12 collinear starts. The list's distances and energies, per magnetic atom, are from rougher runs with fewer k-points, on the structure relaxed from parallel spins. With the two compared states relaxed and with the full k-points, this state lies 2.1 meV per magnetic atom below the state without moments. The atoms that count as magnetic here are 2/3 of the Ni."]}}